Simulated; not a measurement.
{"formula": "Na3MgRu2O6", "space_group": "P-1", "property": "magnetic ordering temperature, exchange couplings and magnons", "method": {"name": "r²SCAN fit to collinear orders' energies, with a classical Monte Carlo", "program": "The DFT code and UppASD 6.0.2", "known_error": "On insulators in our tests, it came within a quarter of the measured ordering temperature for 8 of 17, and was mostly too high."}, "notes": ["These values belong to the calculated collinear order, which may well not be the real one, and another order would have others.", "The model leaves out anisotropy, which can hold a collinear order against a small gain.", "The Curie–Weiss temperature is much rougher than an ordering temperature, and can have the wrong sign where couplings compete.", "A coupling's neighbours are the number of such pairs that an atom of its first site has, on average.", "With the same couplings, quantum spins S would have mean-field and Curie–Weiss temperatures (S + 1)/S times as large as these classical ones.", "The remaining notes are on the crystal's structure and ground state.", "r²SCAN can choose the wrong magnetic order, or give one to a crystal that really has none."], "caution": "Some of these results are doubtful; see the notes after them.", "values": {"neel_temperature_K": null, "mean_field_temperature_K": 256, "curie_weiss_temperature_K": 223, "model_keeps_the_order": false, "magnon_bandwidth_meV": null, "mean_spins_with_what_they_induce_μB": {"Ru": 0.5}, "chief_couplings": [{"pair": "Ru–Ru", "distance_Å": 2.63, "neighbours": 1, "spins": "parallel", "J_meV": 61.7}, {"pair": "Ru–Ru", "distance_Å": 3.2, "neighbours": 1, "spins": "parallel", "J_meV": 5.2}, {"pair": "Ru–Ru", "distance_Å": 3.2, "neighbours": 1, "spins": "opposed", "J_meV": 4.9}, {"pair": "Ru–Ru", "distance_Å": 5.11, "neighbours": 2, "spins": "parallel", "J_meV": -2.6}, {"pair": "Ru–Ru", "distance_Å": 5.11, "neighbours": 2, "spins": "opposed", "J_meV": -2.5}, {"pair": "Ru–Ru", "distance_Å": 5.41, "neighbours": 2, "spins": "opposed", "J_meV": -2.1}, {"pair": "Ru–Ru", "distance_Å": 5.56, "neighbours": 1, "spins": "opposed", "J_meV": 0.24}]}, "structure": {"cell": {"a": 5.105, "b": 5.108, "c": 5.618, "alpha": 82.86, "beta": 72, "gamma": 63.98}, "sites": [["Na", "1a", 0, 0, 0], ["Na", "2i", 0.3443, 0.3272, 0.0013], ["Mg", "1f", 0.5, 0, 0.5], ["Ru", "2i", 0.1519, 0.6516, 0.5005], ["O", "2i", 0.0948, 0.3312, 0.7249], ["O", "2i", 0.232, 0.9903, 0.3023], ["O", "2i", 0.4248, 0.666, 0.698]], "relaxed_in": "r²SCAN", "starting_structure": "a guess, made by putting other elements into another crystal's structure, and relaxing or resizing it with learned potentials"}, "ground_state": {"method": "r²SCAN", "program": "dft", "energy_above_hull_meV_per_atom": 12, "magnetic_order": "antiferromagnetic"}, "notes_on_the_results": {"notes": ["The couplings are from the energies of collinear orders, with the relaxed crystal held. 16 runs were made, in cells of up to 24 atoms, of which 1 is left out, for moments that changed their sizes or directions. The k-meshes have 72 to 168 points.", "They are fitted to E = −Σ J e·e over pairs of unit vectors, so a positive J favours parallel spins. There are 7 couplings, out to 5.6 Å, which take in those of longer bonds. The fit misses the energies by 0.04 meV per spin, where those energies span 62 meV per spin.", "All of one atom's couplings add up to: Ru +65.8 meV. In such a sum each counts as positive where it favours this order. In the model, parallel spins lie 4.1 meV per spin above this order, with the structure held.", "Cooled in UppASD, the model ends in another collinear order, 0.24 meV per spin below this order. That gain is 0.7% of the cooled state's energy. In that state the Ru–Ru pairs at 5.56 Å that are opposed in this order have a mean cosine of +1.00.", "In a classical Monte Carlo (UppASD) the cooled state orders at 14 K, against 256 K in mean field. Since that state isn't the collinear order that was calculated, only the mean-field figure, which is nearly the same for both, is given as a value. Many other orders have almost the same energy, and the order in which the simulated sample began may only be frozen in, so the Monte Carlo's figure is an upper bound.", "The remaining notes are on the crystal's structure and ground state.", "In r²SCAN, a gap as narrow as this crystal's is often half the real one, or less."]}, "run_times": {"this_property": ["r²SCAN single point, 16 runs (spin-polarised): from 12 s to 39 s (both of those: 12 atoms, 168 k-points) on 16 vCPUs (Intel Xeon), summing to 5.8 min.", "UppASD, classical Heisenberg Monte Carlo temperature scan with the model's ground state (4 spins and 20 couplings per cell, supercells of some thousands of spins): 21 s on 16 vCPUs (Intel Xeon).", "Together these used 98 vCPU-minutes."]}}